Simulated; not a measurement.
{"material": "P6₃/mmc C(0001) on Pnma Ca₃AsN(110)", "family": "metals on semiconductors and insulators", "design": {"substrate": "Ca3AsN", "film": "C P6_3/mmc", "fit": 1}, "method": "One abrupt interface between two stoichiometric slabs in vacuum, at 0 K, with the film strained to the substrate. Indices are on the axes of each space group's standard setting. Each crystal was relaxed beforehand in r²SCAN+rVV10 in VASP. The learned potential PET-MAD ranked its faces and endings, and with D3 chose the arrangement, and but for magnetic metals and some other magnets set the film's thinning and inner displacements and each slab's far face, which DFT holds as they are. r²SCAN+rVV10 in our DFT code (PAW, 480 eV, dipole correction) relaxed up to 6 Å on each side of the interface, and the same atoms of each slab alone, for up to three pairs of endings. The values are those of the pair with the highest work of separation less the cost of its two cuts, which is the potential's less what the bare slabs gain in DFT. Band edges are those of the unstrained bulk crystals in HSE06, plus any spin–orbit shift from r²SCAN in VASP, lined up by the atoms' potentials in each slab's middle, and followed to the interface along any field there.", "check_against_measurements": {"summary": "The barriers were compared with published measurements on 249 pairs, whatever face was measured and with a pair's two barriers related by its measured gap, and were 0.45 eV off for electrons and 0.53 for holes (root mean square), with the largest misses on wide gaps. Their differences between two substrates under one metal beat predicting none, though for electrons only narrowly without the gaps of over 5 eV, but those between two metals on one substrate didn't: they were 0.44 eV off against 0.38, though 70% of those measured at 0.2 eV or more had the right sign. The works were compared with those of 62 pairs, mostly from liquid drops on ceramics or glass and then raised by 28% (the median by which the solid metals' calculated surface energies exceed their liquids' measured surface tensions), and were 0.76 J/m² too high on average, most of all on nitrides, SiC and diamond, and their differences were worse than predicting none (1.04 against 0.54 J/m²). The dipole is unchecked. Where two metals' barriers were calculated to differ by 0.65 eV or more, the measured difference was typically a third of that, so a ranking of metals is the calculation's, and may not hold in real contacts. The 25 electron barriers that were calculated at 0.6 eV or less, with 1.5 eV or more for holes, were 0.5 eV too low on average. About a fifth of the library was added after this comparison: most of its magnets, ordered alloys and semimetals, every crystal of over 24 atoms, and those with Pr, Nd or a noble gas. Eleven electron barriers with those metals, seven of them Cr's, were then 0.77 eV off, or 0.43 without Cr on BN, which was 2.2 eV too low. Three more were stopped unfinished.", "properties": {"electron barrier": {"bar": "missed, with an error in a change of substrate of 0.63 eV, against a bar of 0.40 and 1.31 for predicting no change", "least_change_taken_as_resolved": "0.65 eV"}, "hole barrier": {"bar": "missed, with an error in a change of substrate of 0.80 eV, against a bar of 0.40 and 1.71 for predicting no change", "least_change_taken_as_resolved": "0.8 eV"}}, "failed": {"a barrier's change between two metals on one substrate": "an error of 0.44 eV, against a bar of 0.40 and 0.38 for predicting no change", "work of separation": "an error in a change of 1.04 J/m², against a bar of 0.45 and 0.54 for predicting no change"}}, "known_limit": "Against measurements of liquid metals on crystals with a gap, this method's works of separation did worse than predicting no change. They are those of ideal, clean faces, and can be many times the measured ones, above all on diamond, SiC and nitrides.", "warnings": ["Nothing tests how far the two crystals would react in time, or whether this interface could be grown. Other faces, endings or oxygen contents can give very different values."], "caution": "Some of these results are doubtful; see the notes after them.", "substrate": {"formula": "Ca3AsN", "space_group": "Pnma", "lattice_lengths_A": [6.69, 9.496, 6.699], "face": "(110)", "cells_in_the_ending": 1, "outer_planes_before_relaxing": "Ca₃As, N₂ at 1.4 Å, Ca₄As at 2.7 Å, Ca₂As at 2.9 Å (the cut goes through a plane of Ca₆As₂, and leaves it partly filled, with Ca₃As)", "on_the_relaxed_bare_face": "each element's outermost atom lies at a depth of 0.0 Å for Ca, 0.0 Å for As and 1.2 Å for N", "hse06_gap_eV": 1.63, "r2scan_rvv10_gap_without_spin_orbit_coupling_eV": 1.2, "spin_orbit_coupling_included": true, "bare_ionisation_energy_eV": 2.6, "bare_electron_affinity_eV": 0.97}, "film": {"formula": "C", "space_group": "P6_3/mmc", "lattice_lengths_A": [2.456, 2.456, 6.64], "face": "(0001)", "cells_in_the_ending": 1, "outer_planes_before_relaxing": "C₂, C₂ at 3.3 Å", "note": "The lattice lengths are the unstrained crystal's, and the bare levels the strained film's.", "bare_work_function_eV": 4.57}, "fit": "14 cells of C(0001) on 1 of Ca₃AsN(110), with [5-4-10] along [001], in 77.8 Å² and 202 atoms; the film is strained by +3.2% and +3.1% in the plane and +0.4% along its normal", "values": {"electron_barrier_eV": 1.57, "hole_barrier_eV": 0.06, "work_of_separation_J_per_m2": 0.46, "shortest_distance_across_A": 2.93, "interface_dipole_eV": 2.03}, "standard_errors": {"electron_barrier_eV": 0.2, "hole_barrier_eV": 0.2, "interface_dipole_eV": 0.2}, "definitions": {"electron_barrier_eV": "The substrate's conduction edge less the Fermi level.", "hole_barrier_eV": "The Fermi level less the substrate's valence edge.", "work_of_separation_J_per_m2": "The energy to part the interface into two relaxed slabs, with the film still strained.", "shortest_distance_across_A": "The shortest distance between an atom of the substrate and one of the film.", "interface_dipole_eV": "How far joining raises the film's levels against the substrate's, from where a common vacuum level puts them.", "standard_errors": "Rough allowances for tied endings, a field in a slab, charge in r²SCAN's bands or a semimetal's gap on the k-mesh. They aren't statistical, and leave out the method's own error."}, "search": ["the learned potential PET-MAD, with D3's dispersion, relaxed 64 placings of 2 pairs of endings, and has a work of separation of 0.38 J/m² for this one", "Ca₃AsN ends, before relaxing and in one cell of its face, in Ca₃As, N₂ at 1.4 Å, Ca₄As at 2.7 Å, Ca₂As at 2.9 Å (the cut goes through a plane of Ca₆As₂, and leaves it partly filled, with Ca₃As)", "C ends, before relaxing and in one cell of its face, in C₂, C₂ at 3.3 Å"], "other_endings": ["in the same DFT with Ca₃AsN ending in Ca₂As, Ca at 0.3 Å, N₂ at 1.4 Å, Ca₄As at 2.7 Å (the cut goes through a plane of Ca₅As₂, and leaves it partly filled, with Ca₂As), which ranks 0.06 J/m² behind: electron barrier 1.54 eV, hole barrier 0.10 eV, dipole +2.14 eV and work of separation 0.47 J/m², with a bare ionisation energy of 2.53 eV for Ca₃AsN and C–Ca nearest across (its joined cell's furthest atom, of Ca, moved 1.43 Å; less sure, for charge in r²SCAN's own bands, states deep in a bare slab's gap, a rearranged joined cell and a rearranged bare slab)"], "bonding": "shortest distance across 2.93 Å (C–Ca, the film's atom first); contacts within 1.17 times their covalent radii and 0.7 Å of both atoms' shortest: C–Ca 6.4 per nm² at 2.93–2.94 Å", "structure": {"cell_A": [[6.699, 0.0, 0.0], [0.0, 11.616, 0.0], [0.0, 0.0, 51.2]], "symbols": "Ca Ca As Ca N N Ca As Ca Ca Ca Ca As Ca N N Ca As Ca Ca Ca Ca As Ca N N Ca As Ca Ca Ca Ca As Ca N N Ca As Ca Ca Ca Ca As Ca N N Ca As Ca Ca Ca Ca As Ca N N Ca As Ca Ca Ca Ca As Ca N N Ca As Ca Ca Ca Ca As Ca N N Ca As Ca Ca Ca Ca As Ca N N Ca As Ca Ca C C C C C C C C C C C C C C C C C C C C C C C C C C C C C C C C C C C C C C C C C C C C C C C C C C C C C C C C C C C C C C C C C C C C C C C C C C C C C C C C C C C C C C C C C C C C C C C C C C C C C C C C C C C C C C C C", "substrate_atoms": 90, "positions_from_the_learned_potential_A": [[6.29, 2.01, 6.92], [1.98, 11.05, 7.09], [3.22, 2.03, 6.97], [2.18, 4.77, 6.88], [0.11, 0.19, 8.11], [3.35, 5.87, 8.24], [5.16, 6.95, 8.86], [3.2, 9.72, 9.54], [4.7, 0.66, 9.29], [3.8, 3.95, 9.43], [0.17, 9.96, 9.62], [1.47, 1.48, 9.55], [0.13, 4.13, 9.38], [1.93, 6.86, 9.67], [3.4, 2.0, 10.83], [6.63, 7.85, 10.67], [4.77, 8.71, 11.87], [0.01, 0.04, 12.15], [5.23, 2.65, 12.12], [6.44, 5.83, 11.99], [3.11, 0.06, 12.15], [1.87, 3.23, 12.19], [3.34, 5.93, 12.2], [1.48, 8.76, 12.39], [0.0, 3.94, 13.49], [3.35, 9.75, 13.49], [5.22, 10.73, 14.6], [3.36, 1.95, 14.79], [4.82, 4.65, 14.8], [3.58, 7.79, 14.84], [0.23, 2.01, 14.89], [1.48, 5.15, 14.93], [0.01, 7.85, 14.93], [1.87, 10.68, 15.12], [3.35, 5.86, 16.23], [0.0, 0.06, 16.23], [4.82, 1.04, 17.34], [6.69, 3.87, 17.53], [5.22, 6.57, 17.53], [6.47, 9.71, 17.57], [3.12, 3.94, 17.62], [1.87, 7.08, 17.66], [3.34, 9.78, 17.67], [1.48, 1.0, 17.86], [0.0, 7.79, 18.96], [3.35, 1.98, 18.96], [5.22, 2.97, 20.07], [3.36, 5.8, 20.26], [4.82, 8.5, 20.27], [3.58, 0.03, 20.31], [0.23, 5.87, 20.36], [1.48, 9.01, 20.4], [0.01, 0.09, 20.4], [1.87, 2.92, 20.59], [3.35, 9.72, 21.7], [0.0, 3.91, 21.7], [4.82, 4.9, 22.8], [6.69, 7.73, 23.0], [5.22, 10.43, 23.0], [6.47, 1.95, 23.04], [3.12, 7.79, 23.09], [1.87, 10.93, 23.13], [3.34, 2.02, 23.14], [1.48, 4.85, 23.33], [0.0, 0.03, 24.43], [3.35, 5.84, 24.43], [5.22, 6.82, 25.54], [3.39, 9.61, 25.58], [4.75, 0.67, 25.73], [3.59, 3.89, 25.79], [0.29, 9.74, 25.92], [1.39, 1.32, 25.87], [6.68, 3.97, 25.75], [1.91, 6.83, 26.06], [3.28, 1.96, 27.05], [0.06, 7.73, 27.26], [4.77, 8.78, 28.23], [6.57, 11.45, 28.4], [5.21, 2.46, 28.43], [6.45, 5.63, 28.33], [2.85, 0.01, 28.51], [1.92, 3.31, 28.62], [3.46, 5.89, 28.36], [1.56, 8.57, 29.08], [6.53, 3.83, 29.84], [3.33, 9.72, 29.65], [4.4, 10.78, 31.21], [3.4, 1.92, 30.73], [4.65, 4.54, 30.92], [0.42, 2.16, 31.26], [3.04, 10.95, 44.32], [4.48, 10.67, 44.32], [3.07, 10.94, 40.73], [3.55, 9.55, 40.73], [2.96, 10.92, 37.16], [4.39, 10.64, 37.15], [2.91, 10.9, 33.82], [3.38, 9.52, 33.77], [4.96, 9.29, 44.32], [6.39, 9.02, 44.32], [4.99, 9.28, 40.73], [5.47, 7.89, 40.73], [4.87, 9.26, 37.14], [6.31, 8.98, 37.15], [4.82, 9.24, 33.76], [5.31, 7.86, 33.75], [0.65, 10.12, 44.32], [2.08, 9.84, 44.32], [0.68, 10.11, 40.73], [1.16, 8.72, 40.73], [0.56, 10.09, 37.15], [2.0, 9.81, 37.17], [0.53, 10.07, 33.78], [1.0, 8.69, 33.77], [4.48, 6.8, 44.32], [5.91, 6.53, 44.32], [4.51, 6.79, 40.73], [4.99, 5.4, 40.73], [4.39, 6.77, 37.14], [5.83, 6.49, 37.14], [4.35, 6.76, 33.75], [4.83, 5.38, 33.75], [0.17, 7.63, 44.32], [1.61, 7.36, 44.32], [0.2, 7.62, 40.73], [0.68, 6.23, 40.73], [0.09, 7.6, 37.15], [1.52, 7.32, 37.16], [0.04, 7.58, 33.76], [0.53, 6.2, 33.75], [2.56, 8.46, 44.32], [4.0, 8.19, 44.32], [2.59, 8.45, 40.73], [3.07, 7.06, 40.73], [2.48, 8.43, 37.15], [3.91, 8.15, 37.14], [2.43, 8.41, 33.76], [2.91, 7.03, 33.76], [4.0, 4.31, 44.32], [5.43, 4.04, 44.32], [4.03, 4.3, 40.73], [4.51, 2.92, 40.73], [3.91, 4.28, 37.15], [5.35, 4.0, 37.15], [3.87, 4.26, 33.8], [4.35, 2.88, 33.83], [6.39, 5.14, 44.32], [1.13, 4.87, 44.32], [6.42, 5.13, 40.73], [0.2, 3.75, 40.73], [6.31, 5.11, 37.14], [1.04, 4.83, 37.15], [6.27, 5.1, 33.75], [0.04, 3.72, 33.79], [2.08, 5.97, 44.32], [3.52, 5.7, 44.32], [2.12, 5.96, 40.73], [2.59, 4.58, 40.73], [2.0, 5.94, 37.15], [3.44, 5.66, 37.15], [1.95, 5.93, 33.77], [2.43, 4.54, 33.79], [3.52, 1.82, 44.32], [4.96, 1.55, 44.32], [3.55, 1.81, 40.73], [4.03, 0.43, 40.73], [3.43, 1.79, 37.16], [4.87, 1.51, 37.16], [3.39, 1.78, 33.87], [3.87, 0.4, 33.85], [5.91, 2.65, 44.32], [0.65, 2.38, 44.32], [5.94, 2.64, 40.73], [6.42, 1.26, 40.73], [5.83, 2.62, 37.15], [0.56, 2.34, 37.15], [5.78, 2.61, 33.81], [6.26, 1.23, 33.8], [1.61, 3.48, 44.32], [3.04, 3.21, 44.32], [1.64, 3.47, 40.73], [2.12, 2.09, 40.73], [1.52, 3.45, 37.15], [2.96, 3.17, 37.15], [1.48, 3.44, 33.82], [1.96, 2.06, 33.85], [5.43, 0.16, 44.32], [0.17, 11.5, 44.32], [5.47, 0.15, 40.73], [5.94, 10.38, 40.73], [5.35, 0.13, 37.16], [0.08, 11.47, 37.15], [5.3, 0.12, 33.8], [5.79, 10.35, 33.78], [1.13, 0.99, 44.32], [2.56, 0.72, 44.32], [1.16, 0.98, 40.73], [1.64, 11.21, 40.73], [1.04, 0.96, 37.16], [2.48, 0.68, 37.16], [1.0, 0.95, 33.82], [1.48, 11.18, 33.8]], "relaxed_positions_A": [[6.29, 2.01, 6.92], [1.98, 11.05, 7.09], [3.22, 2.03, 6.97], [2.18, 4.77, 6.88], [0.11, 0.19, 8.11], [3.35, 5.87, 8.24], [5.16, 6.95, 8.86], [3.2, 9.72, 9.54], [4.7, 0.66, 9.29], [3.8, 3.95, 9.43], [0.17, 9.96, 9.62], [1.47, 1.48, 9.55], [0.13, 4.13, 9.38], [1.93, 6.86, 9.67], [3.4, 2.0, 10.83], [6.63, 7.85, 10.67], [4.77, 8.71, 11.87], [0.01, 0.04, 12.15], [5.23, 2.65, 12.12], [6.44, 5.83, 11.99], [3.11, 0.06, 12.15], [1.87, 3.23, 12.19], [3.34, 5.93, 12.2], [1.48, 8.76, 12.39], [0.0, 3.94, 13.49], [3.35, 9.75, 13.49], [5.22, 10.73, 14.6], [3.36, 1.95, 14.79], [4.82, 4.65, 14.8], [3.58, 7.79, 14.84], [0.23, 2.01, 14.89], [1.48, 5.15, 14.93], [0.01, 7.85, 14.93], [1.87, 10.68, 15.12], [3.35, 5.86, 16.23], [0.0, 0.06, 16.23], [4.82, 1.04, 17.34], [6.69, 3.87, 17.53], [5.22, 6.57, 17.53], [6.47, 9.71, 17.57], [3.12, 3.94, 17.62], [1.87, 7.08, 17.66], [3.34, 9.78, 17.67], [1.48, 1.0, 17.86], [0.0, 7.79, 18.96], [3.35, 1.98, 18.96], [5.22, 2.97, 20.07], [3.36, 5.8, 20.26], [4.82, 8.5, 20.27], [3.58, 0.03, 20.31], [0.23, 5.87, 20.36], [1.48, 9.01, 20.4], [0.01, 0.09, 20.4], [1.87, 2.92, 20.59], [3.35, 9.72, 21.7], [0.0, 3.91, 21.7], [4.82, 4.9, 22.8], [6.69, 7.73, 23.0], [5.22, 10.43, 23.0], [6.47, 1.95, 23.04], [3.12, 7.79, 23.09], [1.87, 10.93, 23.13], [3.34, 2.02, 23.14], [1.48, 4.85, 23.33], [0.0, 0.03, 24.43], [3.35, 5.84, 24.43], [5.22, 6.82, 25.54], [3.4, 9.62, 25.61], [4.76, 0.68, 25.7], [3.58, 3.9, 25.77], [0.28, 9.74, 25.94], [1.4, 1.31, 25.85], [6.69, 3.95, 25.79], [1.93, 6.85, 26.09], [3.28, 1.95, 27.07], [0.06, 7.73, 27.29], [4.76, 8.75, 28.25], [6.56, 11.47, 28.46], [5.2, 2.5, 28.41], [6.47, 5.62, 28.35], [2.9, -0.01, 28.47], [1.93, 3.3, 28.62], [3.48, 5.85, 28.41], [1.5, 8.59, 29.15], [6.54, 3.78, 29.85], [3.32, 9.7, 29.67], [4.33, 10.77, 31.23], [3.42, 1.89, 30.7], [4.68, 4.5, 30.98], [0.43, 2.01, 31.15], [2.97, 10.92, 44.09], [4.41, 10.65, 44.09], [3.01, 10.91, 40.5], [3.48, 9.53, 40.5], [3.0, 10.92, 37.13], [4.43, 10.64, 37.13], [2.87, 10.92, 33.81], [3.35, 9.53, 33.77], [4.89, 9.26, 44.09], [6.32, 8.99, 44.09], [4.92, 9.25, 40.5], [5.4, 7.87, 40.5], [4.91, 9.26, 37.12], [6.35, 8.98, 37.12], [4.79, 9.25, 33.76], [5.27, 7.87, 33.74], [0.58, 10.09, 44.09], [2.02, 9.82, 44.09], [0.61, 10.08, 40.5], [1.09, 8.7, 40.5], [0.61, 10.08, 37.12], [2.04, 9.81, 37.12], [0.49, 10.09, 33.77], [0.96, 8.7, 33.75], [4.41, 6.78, 44.09], [5.84, 6.5, 44.09], [4.44, 6.76, 40.5], [4.92, 5.38, 40.5], [4.43, 6.77, 37.11], [5.87, 6.49, 37.12], [4.31, 6.77, 33.74], [4.79, 5.39, 33.76], [0.1, 7.61, 44.09], [1.54, 7.33, 44.09], [0.13, 7.59, 40.5], [0.61, 6.21, 40.5], [0.12, 7.59, 37.12], [1.56, 7.32, 37.12], [0.0, 7.6, 33.74], [0.49, 6.22, 33.74], [2.49, 8.43, 44.09], [3.93, 8.16, 44.09], [2.53, 8.42, 40.5], [3.01, 7.04, 40.5], [2.52, 8.43, 37.12], [3.96, 8.15, 37.12], [2.39, 8.43, 33.75], [2.87, 7.05, 33.74], [3.93, 4.29, 44.09], [5.37, 4.01, 44.09], [3.96, 4.27, 40.5], [4.44, 2.89, 40.5], [3.95, 4.28, 37.13], [5.39, 4.0, 37.13], [3.83, 4.28, 33.8], [4.31, 2.9, 33.83], [6.32, 5.12, 44.09], [1.06, 4.84, 44.09], [6.35, 5.1, 40.5], [0.13, 3.72, 40.5], [6.35, 5.11, 37.12], [1.08, 4.83, 37.13], [6.23, 5.12, 33.76], [0.0, 3.73, 33.79], [2.02, 5.95, 44.09], [3.45, 5.67, 44.09], [2.05, 5.93, 40.5], [2.53, 4.55, 40.5], [2.04, 5.94, 37.13], [3.47, 5.66, 37.12], [1.92, 5.94, 33.76], [2.39, 4.56, 33.78], [3.45, 1.8, 44.09], [4.89, 1.52, 44.09], [3.48, 1.78, 40.5], [3.96, 0.4, 40.5], [3.47, 1.79, 37.14], [4.91, 1.51, 37.13], [3.35, 1.79, 33.84], [3.83, 0.41, 33.85], [5.84, 2.63, 44.09], [0.58, 2.35, 44.09], [5.88, 2.61, 40.5], [6.35, 1.23, 40.5], [5.87, 2.62, 37.14], [0.6, 2.34, 37.14], [5.74, 2.62, 33.82], [6.22, 1.24, 33.82], [1.54, 3.46, 44.09], [2.97, 3.18, 44.09], [1.57, 3.44, 40.5], [2.05, 2.06, 40.5], [1.56, 3.45, 37.14], [3.0, 3.17, 37.13], [1.44, 3.45, 33.8], [1.92, 2.06, 33.84], [5.37, 0.14, 44.09], [0.1, 11.48, 44.09], [5.4, 0.12, 40.5], [5.88, 10.36, 40.5], [5.39, 0.13, 37.13], [0.12, 11.47, 37.13], [5.27, 0.13, 33.83], [5.75, 10.36, 33.78], [1.06, 0.97, 44.09], [2.49, 0.69, 44.09], [1.09, 0.95, 40.5], [1.57, 11.19, 40.5], [1.08, 0.96, 37.14], [2.52, 0.68, 37.14], [0.96, 0.96, 33.83], [1.44, 11.19, 33.8]], "largest_force_eV_per_A": 0.109}, "notes_on_the_results": {"warnings": ["Alone, the slab of Ca₃AsN has states deep in its gap, as a face that isn't fully reconstructed does. Its bare levels, the dipole and the work may therefore be far from a real surface's, and so may the line-up where the crystals hardly bond.", "The Fermi level has reached r²SCAN's own valence band, whose carriers hold it back, so the barriers are less sure. The edges are read just behind the relaxed atoms.", "C has few states at its Fermi level, which its faces, strain or doping can therefore move, and it's calculated without spin–orbit coupling. On this k-mesh its slab shows a gap of 0.20 eV, within which that level is unsure, and the standard errors allow half of it."]}, "run_times": ["structure search with the learned potential PET-MAD and D3 (202 atoms): 850 s on 16 vCPUs (AMD EPYC).", "r²SCAN+rVV10 potentials and edges of a bulk crystal in our DFT code (20 atoms): 7 s on 16 vCPUs (AMD EPYC).", "HSE06 band edges of a bulk crystal in our DFT code (20 atoms): 8 s on 60 vCPUs (AMD EPYC).", "r²SCAN+rVV10 relaxation of a slab in our DFT code, 5 runs (90 to 202 atoms): 221 to 2,682 s each on 16 vCPUs (Intel Xeon).", "r²SCAN+rVV10 single point of a slab in our DFT code, 4 runs (90 to 202 atoms): 333 to 871 s each on 60 vCPUs (AMD EPYC, Intel Xeon).", "r²SCAN+rVV10 single point of a slab in our DFT code (112 atoms): 239 s on 16 vCPUs (Intel Xeon)."]}